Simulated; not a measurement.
{"formula": "Y(SeO3)Br", "space_group": "Pnma", "property": "effective masses", "method": {"name": "r²SCAN without spin–orbit coupling or phonons, as the bare bands' conductivity masses, averaged over each edge's carriers at 300 K", "program": "The DFT code and BoltzTraP2 26.3.1", "known_error": "We have no test on bands as narrow as its holes', whose masses depend strongly on the functional, and whose real carriers often hop as small polarons, while in our tests the electrons' masses of 12 semiconductors were 8% off HSE06's."}, "notes": ["A carrier's mass is the harmonic mean over directions.", "The distance to the next band is the least at one k-point, among the states within 0.1 eV of the edge.", "Coordinates of k are in the reciprocal axes of the conventional cell.", "The remaining notes are on the crystal's structure and ground state.", "The gap in r²SCAN is typically 20 to 30% too narrow, by our tests."], "values": {"electron_mass_mₑ": 3.0, "electron_masses_by_direction_mₑ": {"along b": 1.1, "along c": 13, "along a": 18}, "electron_density_of_states_mass_mₑ": 13, "effective_density_of_conduction_states_at_300_K_per_cm3": 1.2e+21, "conduction_bottom_at": "near k = (0.44, 0.39, 0.47)", "distance_to_the_next_conduction_band_eV": 0.0, "hole_mass_mₑ": 5.1, "hole_masses_by_direction_mₑ": {"along a": 3.5, "along c": 5.6, "along b": 8.3}, "hole_density_of_states_mass_mₑ": 10, "effective_density_of_valence_states_at_300_K_per_cm3": 8.2e+20, "valence_top_at": "near k = (0.25, 0.25, 0)", "distance_to_the_next_valence_band_eV": 0.0}, "structure": {"cell": {"a": 7.505, "b": 6.911, "c": 8.987}, "sites": [["Y", "4c", 0.1061, 0.25, 0.0285], ["Se", "4c", 0.2198, 0.25, 0.6329], ["Br", "4c", 0.4486, 0.25, 0.1774], ["O", "4c", 0.2545, 0.25, 0.817], ["O", "8d", 0.1351, 0.5728, 0.0715]], "relaxed_in": "r²SCAN", "starting_structure": "a guess, made by putting other elements into another crystal's structure, and relaxing or resizing it with learned potentials"}, "ground_state": {"method": "r²SCAN", "program": "dft", "energy_above_hull_meV_per_atom": 0, "magnetic_order": "none"}, "notes_on_the_results": {"notes": ["Two bands meet at the conduction bottom, to within 5 meV."]}, "run_times": {"this_property": ["r²SCAN single point with band energies, 6 runs (24 atoms, 24 k-points): from 8 s (bands at 30 k-points) to 2.1 min (bands at 320 k-points) on 16 vCPUs, summing to 4.6 min.", "r²SCAN single point with band energies (24 atoms, 24 k-points, bands at 2 k-points): 32 s on 4 vCPUs (Intel Xeon).", "BoltzTraP2, band interpolation and Boltzmann transport (24 atoms, 12 bands, 684 irreducible k-points): 14 s on 4 vCPUs (AMD EPYC).", "Together these used 77 vCPU-minutes."]}}